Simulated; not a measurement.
{"property": "energy of slip along a plane", "host": "IrAl", "host_structure": "B2", "slip": "slip by [0 0 1] on (1 1 0)", "condition": "+3% of normal strain", "series": ["The slip by [0 0 1] on (1 1 0) in B2 IrAl, by normal strain"], "definition": "It's the generalised stacking-fault energy: the excess over the perfect crystal, for each unit of area, as the crystal above a plane slips on that below. Its highest value is the unstable fault energy, and isn't a dislocation's Peierls barrier. On the straight path the atoms and the cell relax only along the normal. Its second half mirrors its first. On the free path they also relax sideways, at right angles to the vector. No atom relaxes along the vector, and the plane keeps its smallest cell, so a lower route may exist. The strain lies along the normal, with the plane's lattice held. Every functional's energy is at r²SCAN's constant normal stress, and counts the work done against that, which is most of the strain's effect, so their agreement on it says little.", "method": "r²SCAN, with plane waves and PAW, in a leaning periodic cell of 20 atoms with no vacuum, and one slip plane in its 22 Å. The learned potential PET-MAD mapped 121 shifts, up to 1.1 Å to either side of the straight path, in the unstrained neutral crystal. Its lowest route gave the free path's starts. The plane waves faded out smoothly about a cutoff of 570 eV, with Gaussian smearing of 0.2 eV, and energies are taken to zero width. It was relaxed on 11×8×2 (generalised) k-points, and its energy is on 19×13×2 (generalised). The DFT code's search for lower electronic states ran on each final structure, and included magnetic ones. PBEsol, RPBE and LDA repeated the highest points as single points on r²SCAN's structures, at 330, 330 and 330 eV. The structures were scaled by 0.999 for PBEsol, 1.013 for RPBE and 0.992 for LDA, which brings the pure host to that functional's own volume. There is no spin–orbit coupling, and no vibration or temperature. Neighbours are listed out to 3.16 Å, or to 1.22 times the nearest one's distance if that is more.", "known_errors": "The energy of slip hasn't been checked against measurements. Cells half as long again moved six curves' tops by 0.3% on average. A search on a wider grid, with about four times the points, found no lower unbroken path for any of 20 curves drawn at random. The effect of strain or of carriers hasn't been checked against measurements.", "geometry_r2SCAN": {"vector_in_the_printed_cells_ang": [-2.994, 0.0, 0.0], "its_length_ang": 2.994, "gap_between_the_atomic_planes_ang": 2.18}, "straight_path": {"highest_energy_mJ_per_m2": {"r2SCAN": 1342, "PBEsol": 1197, "RPBE": 920, "LDA": 1199}, "agreement": "The methods agree on the sign. They span 422, or 36% of their mean size.", "its_share_of_the_vector": 0.5, "steepest_slope_r2SCAN_GPa": 17.05, "curve_r2SCAN": {"share_of_the_vector": [0.1, 0.2, 0.3, 0.4, 0.5], "energy_mJ_per_m2": [209, 679, 1154, 1308, 1342], "restoring_stress_GPa": [12.64, 16.77, 12.67, 2.45, 0.0], "expansion_along_the_normal_ang": [0.05, 0.15, 0.31, 0.68, 0.74], "shortest_distance_across_the_plane_ang": ["Ir–Al 2.53", "Al–Ir 2.52", "Al–Ir 2.58", "Ir–Al 2.70", "Ir–Al 2.71"]}, "at_the_highest_point_r2SCAN": {"on_the_coarser_mesh_mJ_per_m2": 1327, "nearest_inequivalent_atoms": [{"element": "Ir", "height_ang": -1.84, "neighbours_ang": "2 Al at 2.523, 4 Al at 2.637, 1 Al at 2.706, 4 Ir at 2.993", "bader_charge_e": -2.51}, {"element": "Al", "height_ang": -1.35, "neighbours_ang": "4 Ir at 2.637, 1 Ir at 2.706, 2 Al at 2.994, 2 Ir at 2.997", "bader_charge_e": 2.01}, {"element": "Al", "height_ang": 0.87, "neighbours_ang": "4 Ir at 2.637, 1 Ir at 2.706, 2 Al at 2.994, 2 Ir at 2.997", "bader_charge_e": 2.01}, {"element": "Ir", "height_ang": 1.35, "neighbours_ang": "2 Al at 2.523, 4 Al at 2.637, 1 Al at 2.706, 4 Ir at 2.993", "bader_charge_e": -2.51}, {"element": "Al", "height_ang": 3.38, "neighbours_ang": "2 Ir at 2.523, 4 Ir at 2.594, 2 Ir at 2.701, 2 Al at 2.994, 2 Al at 3.025", "bader_charge_e": 2.29}, {"element": "Ir", "height_ang": 3.47, "neighbours_ang": "2 Al at 2.561, 4 Al at 2.594, 4 Ir at 2.993, 2 Al at 2.997, 2 Ir at 3.029", "bader_charge_e": -1.98}], "cell_ang": [[2.994, 0.0, 0.0], [0.0, 4.234, 0.0], [-1.497, 0.0, 22.546]], "atoms_ang": ["Ir 0.000 2.117 0.825", "Al 1.497 0.000 0.839", "Ir 0.000 0.000 2.990", "Al 1.497 2.117 3.018", "Ir 0.000 2.117 5.143", "Al 1.497 0.000 5.231", "Ir 0.000 0.000 7.309", "Al 1.497 2.117 7.391", "Ir 0.000 2.117 9.422", "Al 1.497 0.000 9.906", "Ir 1.497 0.000 12.611", "Al 0.000 2.117 12.128", "Ir 1.497 2.117 14.725", "Al 0.000 0.000 14.643", "Ir 1.497 0.000 16.891", "Al 0.000 2.117 16.803", "Ir 1.497 2.117 19.044", "Al 0.000 0.000 19.016", "Ir 1.497 0.000 21.209", "Al 0.000 2.117 21.194"]}}, "free_path": {"highest_energy_mJ_per_m2": {"r2SCAN": 551, "PBEsol": 486, "RPBE": 363, "LDA": 481}, "agreement": "The methods agree on the sign. They span 188, or 40% of their mean size.", "its_share_of_the_vector": 0.74, "curve_r2SCAN": {"share_of_the_vector": [0.1, 0.2, 0.3, 0.4, 0.5, 0.6, 0.7, 0.74, 0.8, 0.9], "energy_mJ_per_m2": [209, 504, 537, 414, 338, 414, 537, 551, 504, 209], "restoring_stress_GPa": [12.65, 5.15, -2.38, -4.24, 0.0, 4.24, 2.38, -0.41, -5.15, -12.65], "expansion_along_the_normal_ang": [0.05, 0.26, 0.29, 0.25, 0.22, 0.25, 0.29, 0.29, 0.26, 0.05], "move_to_the_side_ang": [0.0, 0.9, 1.15, 1.31, 1.36, 1.31, 1.15, 1.06, 0.9, 0.0], "shortest_distance_across_the_plane_ang": ["Ir–Al 2.53", "Ir–Al 2.63", "Al–Ir 2.66", "Al–Ir 2.64", "Al–Ir 2.63", "Al–Ir 2.64", "Al–Ir 2.66", "Ir–Al 2.65", "Ir–Al 2.63", "Ir–Al 2.53"]}, "at_the_highest_point_r2SCAN": {"on_the_coarser_mesh_mJ_per_m2": 563, "nearest_inequivalent_atoms": [{"element": "Ir", "height_ang": -1.37, "neighbours_ang": "2 Al at 2.569, 2 Al at 2.591, 2 Al at 2.602, 1 Al at 2.654, 1 Ir at 2.962, 2 Ir at 2.994, 1 Ir at 3.012, 1 Ir at 3.115", "bader_charge_e": -2.4}, {"element": "Al", "height_ang": -1.22, "neighbours_ang": "2 Ir at 2.591, 2 Ir at 2.602, 1 Ir at 2.655, 1 Al at 2.769, 2 Ir at 2.769, 2 Al at 2.994, 1 Al at 3.000, 1 Al at 3.155", "bader_charge_e": 2.16}, {"element": "Al", "height_ang": 1.07, "neighbours_ang": "2 Ir at 2.592, 2 Ir at 2.602, 1 Ir at 2.654, 1 Al at 2.769, 2 Ir at 2.769, 2 Al at 2.994, 1 Al at 3.000, 1 Al at 3.155", "bader_charge_e": 2.16}, {"element": "Ir", "height_ang": 1.22, "neighbours_ang": "2 Al at 2.569, 2 Al at 2.592, 2 Al at 2.602, 1 Al at 2.655, 1 Ir at 2.962, 2 Ir at 2.994, 1 Ir at 3.012, 1 Ir at 3.116", "bader_charge_e": -2.4}, {"element": "Al", "height_ang": 3.3, "neighbours_ang": "2 Ir at 2.569, 2 Ir at 2.591, 2 Ir at 2.598, 2 Ir at 2.706, 2 Al at 2.994, 1 Al at 3.000, 1 Al at 3.044, 1 Al at 3.068, 1 Al at 3.155", "bader_charge_e": 2.3}, {"element": "Ir", "height_ang": 3.4, "neighbours_ang": "4 Al at 2.589, 2 Al at 2.598, 2 Al at 2.769, 1 Ir at 2.962, 2 Ir at 2.994, 1 Ir at 3.013, 1 Ir at 3.036, 1 Ir at 3.116", "bader_charge_e": -2.2}], "cell_ang": [[2.994, 0.0, 0.0], [0.0, 4.234, 0.0], [0.778, -1.057, 22.095]], "atoms_ang": ["Ir 2.994 2.118 0.966", "Al 1.497 0.001 0.974", "Ir 2.994 -0.003 3.133", "Al 1.497 2.113 3.160", "Ir 2.994 2.107 5.298", "Al 1.497 -0.013 5.349", "Ir 2.994 -0.027 7.459", "Al 1.497 2.086 7.553", "Ir 2.994 1.980 9.637", "Al 1.497 -0.144 9.785", "Ir 0.778 3.318 12.221", "Al 2.275 1.208 12.073", "Ir 0.778 1.091 14.400", "Al 2.275 3.212 14.306", "Ir 0.778 3.192 16.560", "Al 2.275 1.077 16.510", "Ir 0.778 1.067 18.725", "Al 2.275 3.185 18.699", "Ir 0.778 3.181 20.892", "Al 2.275 1.064 20.884"]}}, "perfect_crystal_r2SCAN": {"space_group": "Pm-3m (221)", "unstrained_cell_to_which_the_indices_refer": {"a_ang": 2.994, "b_ang": 2.994, "c_ang": 2.994, "alpha": 90.0, "beta": 90.0, "gamma": 90.0}, "bulk_modulus_at_fixed_shape_and_sites_GPa": 250, "stress_xx_yy_zz_GPa_tension_positive": [4.8, 3.8, 11.4], "atoms": [{"element": "Ir", "neighbours_ang": "4 Al at 2.593, 4 Al at 2.645, 2 Ir at 2.994, 4 Ir at 3.039", "bader_charge_e": -2.31}, {"element": "Al", "neighbours_ang": "4 Ir at 2.593, 4 Ir at 2.645, 2 Al at 2.994, 4 Al at 3.039", "bader_charge_e": 2.31}]}, "run_times": ["r²SCAN relaxation of the perfect crystal, in the DFT code (2 atoms): 17 s on 8 vCPUs (AMD EPYC).", "a search of paths of slip on the learned potential PET-MAD (12 atoms): 19 s on 16 vCPUs (Intel Xeon).", "r²SCAN single points of the perfect crystal, in the DFT code (20 atoms): 138 s on 8 vCPUs (AMD EPYC).", "r²SCAN relaxations and single points along a slip, in the DFT code, 4 runs (20 atoms): 602 to 4,763 s each on 16 vCPUs (AMD EPYC, AMD EPYC 9755, Intel Xeon 6975P-C, Intel Xeon Platinum 8259CL).", "PBEsol search for the perfect crystal's volume, in the DFT code (2 atoms): 5 s on 8 vCPUs (AMD EPYC).", "PBEsol single points on r²SCAN's structures, in the DFT code (20 atoms): 186 s on 16 vCPUs (AMD EPYC 9755).", "RPBE search for the perfect crystal's volume, in the DFT code (2 atoms): 6 s on 8 vCPUs (AMD EPYC).", "RPBE single points on r²SCAN's structures, in the DFT code (20 atoms): 295 s on 16 vCPUs (Intel Xeon).", "LDA search for the perfect crystal's volume, in the DFT code (2 atoms): 5 s on 8 vCPUs (AMD EPYC).", "LDA single points on r²SCAN's structures, in the DFT code (20 atoms): 270 s on 16 vCPUs (Intel Xeon)."]}